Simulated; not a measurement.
{"formula": "Ti5NbBi2", "space_group": "P-4m2", "property": "surface energy and work function", "of": {"face": "(1 1 0)", "termination": "half a plane of Bi, with 2 Ti at 0.93 Å beneath it as cut"}, "method": {"name": "r²SCAN on a slab", "program": "dft"}, "notes": ["The cut leaves half of one plane on each side, and a face that ends in a whole plane can have very different values.", "The cut breaks 25.0 Ti–Bi (2.94 to 2.98 Å), 15.0 Ti–Ti (2.63 to 3.28 Å), 10.0 Ti–Nb (3.22 Å) and 5.0 Nb–Bi (3.01 Å) bonds per nm², for the two new faces together.", "The slab is bare and stoichiometric. A learned potential (PET-OMat) chose its cut and starting positions, from which r²SCAN relaxed it.", "The values leave out spin–orbit coupling.", "The remaining notes are on the crystal's structure and ground state.", "r²SCAN can give a metal moments that are too large, or that the real one lacks, and can choose the wrong order."], "caution": "Some of these results are doubtful; see the notes after them.", "values": {"surface_energy_J_per_m2": null, "work_function_eV": null}, "structure": {"cell": {"a": 5.321, "c": 5.318}, "sites": [["Ti", "1a", 0, 0, 0], ["Ti", "4k", 0.2473, 0.5, 0.2643], ["Nb", "1d", 0, 0, 0.5], ["Bi", "2g", 0, 0.5, 0.7628]], "relaxed_in": "r²SCAN", "starting_structure": "a guess, made by putting other elements into another crystal's structure, and relaxing or resizing it with learned potentials", "slab": {"atoms": 24, "thickness_A": 11.3, "surface_cell": {"a": 5.32, "b": 7.53, "gamma": 90.0}}}, "ground_state": {"method": "r²SCAN", "program": "dft", "energy_above_hull_meV_per_atom": 26, "magnetic_order": "ferromagnetic"}, "notes_on_the_results": {"notes": ["The slab, or the cell that it's set against, may not have kept the crystal's state of spins and orbitals. So its figures are unreliable, and none is given as a value."], "on_the_method": {"known_error": "None applies, since it gives no value."}}, "run_times": {"this_property": ["The learned potential PET-OMat, first guess at the structure, which DFT may not use (8 atoms): 9 s on 4 vCPUs (AMD EPYC).", "The learned potential PET-OMat, screening and relaxations of candidate slabs, 3 runs (at most 96 atoms): from 35 s (1 face) to 2.6 min (12 faces) on 16 vCPUs, summing to 3.8 min.", "r²SCAN relaxation in a fixed cell, 6 runs (spin-polarised, cell with vacuum): from 71 s (16 atoms, 49 k-points, 7 steps) to 4.2 min (32 atoms, 25 k-points, 7 steps) on 16 vCPUs (Intel Xeon), summing to 17 min.", "r²SCAN single point, 11 runs (spin-polarised): from 33 s (8 atoms, 1,573 k-points) to 8.6 min (32 atoms, 64 k-points, cell with vacuum) on 16 vCPUs (Intel Xeon), summing to 35 min.", "Together these used 15 vCPU-hours.", "These runs were for 6 cuts of its faces together."]}}